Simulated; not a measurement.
{"property": "cleavage", "host": "SiO2", "host_structure": "α-cristobalite", "plane": "(0 0 1)", "series": ["The cleavage of α-cristobalite SiO2", "The cleavage of α-cristobalite crystals on (0 0 1)"], "definition": "The work of separation is the energy to part the crystal at a cut, per unit area, and so is the sum of the two new faces' energies. The rigid one moves the two sides apart with no atom relaxed, and the traction is its slope with the opening. The cut is the one with the lowest relaxed work that was found in the plane's own cell, and the lowest work also counts any wider cell that was searched. Griffith's toughness is the stress intensity at which a sharp mode-I crack on this plane releases the lowest work, by anisotropic elasticity in plane strain. It is given as a range over the directions of the crack's front. It leaves out lattice trapping and plastic flow, so a ductile metal's real toughness is far higher. The z axis is the plane's normal, so a slab's upper face is (0 0 1).", "method": "r²SCAN in VASP 6.6.1 (a patched build), on 36 atoms that are 20.7 Å thick, in a cell of 4.97 × 4.97 Å, with about 12.5 Å of vacuum once they're apart. The learned potential PET-MAD ranked 8 cuts of the plane's own cell, and searched the lowest for other forms, in 138 relaxations from shakes and bursts of heat. It searched 3 doubled cells likewise, for reconstructions and stepped cuts, in 3449 more. r²SCAN then relaxed the starts that are listed, and every value and structure here is DFT's. No atom was added or removed, and a reconstruction of a longer period would be missed. Forms in which N or O pairs as in a molecule were left out, where there was any other. Proposed forms in which a layer peels off were left out, since in a metastable crystal they begin another phase. So were clean faces on which the search's heat or hard shakes had put an atom on another element's site, or sunk one metal below another, which takes diffusion. The slab's middle, with 10 of its atoms, was held as in the crystal. The rest was relaxed on 8 k-points, and the energy is on 25 k-points, with Gaussian smearing of 0.07 eV and, where its faces differ, a dipole correction. A relaxation had that only if the slab has a gap and its two vacuum levels differ by over 1 eV. The closed cell has the same points in the plane, and its cut was opened by lengthening its third vector. All values are from plane waves to 600 eV and the PAW datasets Si and O_GW_new. Stresses were corrected for the basis's Pulay stress. Moments, parallel on each face, were tried on the atoms that lose bonds, in the rigid cut and in any low slab with a gap under 0.6 eV. A magnetic state is given if it's over 4 meV lower, so where moments are just setting in, a traction can be too high by a few per cent of the peak. PBEsol and r²SCAN+rVV10 repeated the key energies, and the traction at r²SCAN's peak, as single points on its structures, strained to their own lattices, but for r²SCAN+rVV10, which is on r²SCAN's. HSE06 repeated the relaxed work on the unstrained structures and 9 k-points, with r²SCAN's change to the finer mesh added. The other functionals had the starting moments of r²SCAN's magnetic states, and tried no others. Bader's charges are from critic2. Neighbours are listed out to 1.97 Å, or to 1.22 times the nearest one's distance if that is more, and gaps are those on the k-mesh. There is no spin–orbit coupling, zero-point motion or temperature.", "known_errors": "On the cases calculated so far, the main method missed its check against published measurements, most of them taken from abstracts or at second hand: Griffith's toughness was off by 31% (0.18 MPa√m) at the median of 37 measured planes of brittle crystals, and too low in 25, and the order was right in 92% of the pairs whose measurements differ by over 30%. The plane of lowest toughness was one that is seen to cleave most readily in 36 of 47 crystals. In a sample of planes, a finer k-mesh or a thicker slab moved the work by under 1%, but by 3% where a face reconstructs deeply. Single points in a second code, our DFT code, on the same structures gave most works within 2%, and all within about 4%. With dispersion a slab still attracts its images: twice the vacuum raised such functionals' works by up to 0.013 J/m², which is 3% of a layered crystal's. A harder search of the wider cells was then added wherever a wider form competes, except in metallic elements, but such a plane may have a still lower one. The traction is that of the cut of the lowest rigid work, and on the learned potential another cut's peak is over 10% lower in 4% of planes.", "doubts": ["Some of these results are doubtful; see the notes after them."], "rigid_work_of_separation_J_per_m2": {"r2SCAN": 6.08, "PBEsol": 5.65, "r2SCAN+rVV10": 6.25}, "relaxed_work_of_separation_J_per_m2": {"r2SCAN": 4.41, "PBEsol": 4.08, "r2SCAN+rVV10": 4.57, "HSE06": 4.37}, "relaxed_work_of_separation_in_a_wider_cell_J_per_m2": {"r2SCAN": 1.642, "PBEsol": 1.34, "r2SCAN+rVV10": 1.791, "HSE06": 1.552}, "agreement_on_the_lowest_work": "The methods span 0.451 J/m², or 29% of their mean size.", "peak_traction_GPa": {"r2SCAN": 49.2, "PBEsol": 45.2, "r2SCAN+rVV10": 49.6}, "agreement_on_the_traction": "The methods span 4.4 GPa, or 9% of their mean size.", "opening_at_the_peak_r2SCAN_ang": 0.45, "Griffith_toughness_r2SCAN_MPa_sqrt_m": [0.315, 0.316], "stiffness_along_the_normal_r2SCAN_GPa": 50, "cut": {"bonds_broken_in_the_cell": "2 Si–O of 1.61 Å", "outermost_atoms": "1 O on both faces", "gap_between_its_atomic_planes_ang": 0.79, "bonds_broken_per_nm2": 8.1, "rigid_work_per_broken_bond_r2SCAN_eV": 4.69}, "perfect_crystal_r2SCAN": {"space_group": "P4_12_12 (92)", "conventional_cell_to_which_the_indices_refer": {"a_ang": 4.97, "c_ang": 6.899}, "gap_eV": 6.36, "atoms": [{"element": "O", "neighbours_ang": "2 Si at 1.613", "bader_charge_e": -1.64}, {"element": "Si", "neighbours_ang": "4 O at 1.613", "bader_charge_e": 3.27}]}, "rigid_opening_r2SCAN": {"columns": ["opening_ang", "energy_J_per_m2", "traction_GPa", "gap_eV"], "rows": ["0 | 0.0 | 0.01 | 6.36", "0.15 | 0.252 | 30.4 | 6.26", "0.3 | 0.831 | 44.8 | 6.0", "0.45 | 1.545 | 49.2 | 5.57", "0.6 | 2.277 | 47.8 | 5.02", "0.8 | 3.178 | 41.7 | 4.26", "1.05 | 4.1 | 32.0 | 3.44", "1.4 | 4.99 | 19.4 | 2.64", "1.9 | 5.636 | 7.88 | 2.05", "2.6 | 5.944 | 2.21 | 1.77", "3.6 | 6.051 | 0.46 | 1.7", "apart | 6.081 | – | 1.71"]}, "starts_on_the_coarser_mesh_r2SCAN": [{"start": "the rigid cut", "cut": {"bonds_broken_in_the_cell": "4 Si–O of 1.61 Å", "outermost_atoms": "1 O on both faces", "shape": "the sides interlock by 1.72 Å"}, "work_J_per_m2": 4.55, "ended": "with atoms on other sites"}, {"start": "the rigid cut", "work_J_per_m2": 4.43}, {"start": "another start's end, with its atoms renumbered", "work_J_per_m2": 4.55}, {"start": "the rigid cut", "cut": {"bonds_broken_in_the_cell": "2 Si–O of 1.61 Å", "outermost_atoms": "1 O on both faces", "shape": "the sides interlock by 0.79 Å"}, "work_J_per_m2": 4.55}, {"start": "the potential's lowest", "work_J_per_m2": 4.41, "ended": "as the one given"}, {"start": "the potential's lowest", "work_J_per_m2": 4.42}, {"start": "the potential's lowest", "work_J_per_m2": 4.41}, {"start": "a shake of the best", "work_J_per_m2": 4.41}, {"start": "the potential's lowest", "cells": 2, "work_J_per_m2": 1.64, "ended": "as the one given"}, {"start": "the potential's lowest", "cells": 2, "cut": "another, which is stepped", "work_J_per_m2": 1.66}, {"start": "a shake of the best", "cells": 2, "work_J_per_m2": 1.64}], "relaxed_slab_r2SCAN": {"slab_gap_eV": 4.55, "ionisation_energy_of_the_highest_filled_level_which_may_be_a_surface_state_eV": 8.33, "outermost_atoms_of_either_face": [{"element": "O", "depth_ang": 0.0, "moved_outwards_ang": -0.12, "moved_sideways_ang": 0.26, "neighbours_ang": "1 Si at 1.511", "bader_charge_e": -1.47}, {"element": "Si", "depth_ang": 0.69, "moved_outwards_ang": -0.35, "moved_sideways_ang": 0.74, "neighbours_ang": "1 O at 1.511, 2 O at 1.604", "bader_charge_e": 3.08}, {"element": "O", "depth_ang": 0.85, "moved_outwards_ang": 0.75, "moved_sideways_ang": 1.08, "neighbours_ang": "1 Si at 1.601, 1 Si at 1.614", "bader_charge_e": -1.62}, {"element": "O", "depth_ang": 1.58, "moved_outwards_ang": -0.77, "moved_sideways_ang": 1.12, "neighbours_ang": "1 Si at 1.606, 1 Si at 1.617", "bader_charge_e": -1.63}, {"element": "Si", "depth_ang": 2.06, "moved_outwards_ang": 0.01, "moved_sideways_ang": 0.51, "neighbours_ang": "3 O at 1.613, 1 O at 1.623", "bader_charge_e": 3.27}], "structure": {"cell_ang": [[4.97, 0.0, 0.0], [0.0, 4.97, 0.0], [0.0, 0.0, 32.4]], "atoms_ang": ["O -3.298 -1.358 6.370", "Si -2.014 -0.965 7.062", "O -1.095 -1.939 7.949", "O -1.404 0.507 7.220", "Si -0.976 -3.479 8.425", "O -4.444 -3.778 8.920", "O -1.954 -3.726 9.696", "Si -3.473 -3.463 10.170", "O -3.652 -1.924 10.630", "O -3.799 -4.410 11.434", "Si -3.993 -0.974 11.891", "O -0.553 -1.191 12.352", "O -3.039 -1.299 13.151", "Si -1.508 -1.508 13.613", "O -1.304 -3.039 14.078", "O -1.181 -0.554 14.873", "Si -0.977 -3.993 15.338", "O -4.416 -3.789 15.803", "O -1.931 -3.666 16.598", "Si -3.462 -3.462 17.062", "O -3.667 -1.931 17.527", "O -3.789 -4.416 18.322", "Si -3.993 -0.977 18.787", "O -0.554 -1.186 19.249", "O -3.038 -1.294 20.049", "Si -1.508 -1.511 20.509", "O -1.314 -3.045 20.967", "O -1.166 -0.561 21.770", "Si -0.988 -3.992 22.230", "O -4.440 -3.729 22.704", "O -1.959 -3.677 23.481", "Si -3.461 -3.976 23.975", "O -3.889 -2.991 25.180", "O -3.580 -5.516 24.451", "Si -4.499 -1.520 25.339", "O -0.813 -1.127 26.030"]}}, "slab_in_the_wider_cell_r2SCAN": {"cell": "4.97 × 9.94 Å", "sort": "a reconstruction of the same cut", "slab_gap_eV": 6.29, "ionisation_energy_of_the_highest_filled_level_which_may_be_a_surface_state_eV": 8.44, "outermost_atoms_of_either_face": [{"element": "O", "depth_ang": 0.0, "neighbours_ang": "2 Si at 1.666", "bader_charge_e": -1.6}, {"element": "O", "depth_ang": 1.04, "neighbours_ang": "1 Si at 1.597, 1 Si at 1.616", "bader_charge_e": -1.62}, {"element": "Si", "depth_ang": 1.13, "neighbours_ang": "2 O at 1.601, 2 O at 1.661", "bader_charge_e": 3.23}, {"element": "Si", "depth_ang": 1.23, "neighbours_ang": "1 O at 1.594, 1 O at 1.607, 1 O at 1.651, 1 O at 1.667", "bader_charge_e": 3.23}, {"element": "O", "depth_ang": 1.28, "neighbours_ang": "1 Si at 1.594, 1 Si at 1.611", "bader_charge_e": -1.63}], "structure": {"cell_ang": [[0.0, 4.97, 0.0], [-9.94, 0.0, 0.0], [0.0, 0.0, 32.4]], "atoms_ang": ["O -3.862 -1.191 5.969", "Si -2.656 -1.390 7.098", "O -1.839 -2.760 7.012", "O -1.523 -0.273 7.312", "Si -1.557 -3.868 8.153", "O -5.302 -3.424 9.621", "O -2.756 -3.879 9.206", "Si -3.832 -3.393 10.280", "O -3.468 -1.938 10.842", "O -3.796 -4.387 11.547", "Si -3.962 -0.946 11.999", "O -0.561 -1.223 12.332", "O -3.057 -1.233 13.294", "Si -1.508 -1.508 13.613", "O -1.304 -3.039 14.078", "O -1.181 -0.554 14.873", "Si -0.977 -3.993 15.338", "O -4.416 -3.789 15.803", "O -1.931 -3.667 16.598", "Si -3.462 -3.462 17.063", "O -3.667 -1.931 17.528", "O -3.789 -4.416 18.322", "Si -3.993 -0.977 18.787", "O -0.572 -1.252 19.108", "O -3.021 -1.275 20.037", "Si -1.477 -1.539 20.402", "O -1.311 -3.067 20.854", "O -0.983 -0.547 21.559", "Si -1.347 -4.062 22.121", "O -5.193 -3.627 23.597", "O -2.817 -4.030 22.780", "Si -3.718 -3.963 24.111", "O -1.308 -1.153 24.097", "O -3.688 -5.329 24.986", "Si -2.500 -1.419 25.207", "O -1.377 -1.293 26.432", "O 4.285 0.379 7.247", "Si 4.956 -1.066 7.194", "O 3.768 -2.126 7.415", "O 6.149 -1.332 8.304", "Si 3.738 -3.493 8.291", "O -0.229 -3.625 8.999", "O 2.263 -3.828 8.804", "Si 1.105 -3.549 9.890", "O 1.255 -2.096 10.567", "O 1.125 -4.581 11.126", "Si 0.958 -1.074 11.783", "O 4.434 -1.210 12.364", "O 1.955 -1.284 13.045", "Si 3.462 -1.508 13.613", "O 3.667 -3.039 14.078", "O 3.789 -0.554 14.873", "Si 3.993 -3.993 15.338", "O 0.554 -3.789 15.803", "O 3.039 -3.667 16.598", "Si 1.508 -3.462 17.063", "O 1.304 -1.931 17.528", "O 1.181 -4.416 18.322", "Si 0.977 -0.977 18.787", "O 4.440 -1.201 19.355", "O 1.925 -1.263 20.069", "Si 3.444 -1.411 20.617", "O 3.610 -2.874 21.275", "O 3.739 -0.390 21.834", "Si 3.589 -3.906 22.511", "O -0.271 -3.576 23.195", "O 2.256 -3.830 23.402", "Si 0.928 -3.587 24.248", "O 0.961 -2.211 25.089", "O 0.644 -4.694 25.390", "Si -0.171 -1.095 25.303", "O 6.769 -2.864 25.155"]}}, "notes_on_the_results": {"doubts": ["The wider slab's relaxation reaches its held middle, whose bonds changed by up to 0.8% and whose forces reach 0.5 eV/Å. So a thicker slab may give a lower work.", "Atoms over 2 Å below the wider slab's faces moved by up to 1.2 Å, which in a metastable crystal may begin another phase. Part of the gain would then be the crystal's, and grow with the slab's thickness."]}, "run_times": ["r²SCAN relaxation of the crystal, in VASP (12 atoms): 330 s on 32 vCPUs (Intel Xeon).", "a search of cuts and their faces on the learned potential PET-MAD (36 atoms): 463 s on 16 vCPUs (Intel Xeon).", "r²SCAN relaxation of a slab, in VASP, 12 runs (36 to 72 atoms): 524 to 6,251 s each on 32 vCPUs (AMD EPYC, Intel Xeon).", "r²SCAN relaxation of a slab, from a shake, in VASP, 2 runs (36 to 72 atoms): 764 to 6,057 s each on 32 vCPUs (AMD EPYC, Intel Xeon).", "r²SCAN single point of a slab, in VASP, 10 runs (36 to 72 atoms): 181 to 780 s each on 32 vCPUs (AMD EPYC, Intel Xeon).", "r²SCAN single point of the closed cell, in VASP, 2 runs (36 atoms): 51 to 102 s each on 32 vCPUs (AMD EPYC).", "r²SCAN single point of a partly opened cut, in VASP, 10 runs (36 atoms): 99 to 206 s each on 32 vCPUs (AMD EPYC, Intel Xeon).", "PBEsol relaxation of the crystal, in VASP (12 atoms): 84 s on 32 vCPUs (Intel Xeon).", "PBEsol single point of the closed cell, in VASP (36 atoms): 58 s on 32 vCPUs (Intel Xeon).", "PBEsol single point of a slab, in VASP, 4 runs (36 to 72 atoms): 238 to 950 s each on 32 vCPUs (AMD EPYC, Intel Xeon).", "PBEsol single point of a partly opened cut, in VASP (36 atoms): 77 s on 32 vCPUs (AMD EPYC).", "r²SCAN+rVV10 single point of the closed cell, in VASP (36 atoms): 92 s on 32 vCPUs (Intel Xeon).", "r²SCAN+rVV10 single point of a slab, in VASP, 4 runs (36 to 72 atoms): 272 to 1,344 s each on 32 vCPUs (AMD EPYC, Intel Xeon).", "r²SCAN+rVV10 single point of a partly opened cut, in VASP (36 atoms): 169 s on 32 vCPUs (AMD EPYC).", "HSE06 single point of the closed cell, in VASP (36 atoms): 641 s on 32 vCPUs (Intel Xeon).", "HSE06 single point of a slab, in VASP, 3 runs (36 to 72 atoms): 861 to 8,658 s each on 32 vCPUs (AMD EPYC).", "a search of faces in a wider cell on the learned potential PET-MAD, 6 runs (72 atoms): 1,789 to 5,926 s each on 16 vCPUs (AMD EPYC, Intel Xeon).", "r²SCAN phonons and stiffness of the unstrained crystal, in VASP (24 atoms): 774 s on 32 vCPUs (AMD EPYC)."]}